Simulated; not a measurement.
{"formula": "LiCm2RuO6", "space_group": "P2_1/c", "property": "orbital make-up of the electronic states", "method": {"name": "r²SCAN, with Löwdin's projections of the states", "program": "our DFT code", "known_error": "In our tests on 61 crystals, our DFT code and VASP agreed within 0.05 eV on a centre and 1 point on a share nine times in ten, but another choice of orbitals often changes a share by 10 to 60% of itself, and typically moves a centre by 0.1 eV, or by 0.3 for an early metal's d and 0.7 for a metal's p."}, "notes": ["Our DFT code projects the states on free atoms' orbitals, made orthogonal by Löwdin's method, and our own script averages over energy, so counts and shares are approximate.", "A shell's centre is the mean energy of the middle 80% of its filled states, over all its element's atoms, and its marks are the means around their 10% and 90% points. Its count includes its share of the bonds, so a formally empty shell has one too.", "What a shell has below the lowest energy that is counted, as in the 2s bands of N, O and F, is left out, so its count can be short.", "Energies are from the valence-band top, and states are counted down to −12 eV. A shell may have gaps between its marks, so its centre is a mean and needn't be a level. Weight in a distant band can pull a mark far out, and the centre too.", "In reality the 5f states of Cm are much changed by spin–orbit coupling and by correlation, which are left out, so their figures are only a rough guide.", "The shares of the highest filled and the lowest empty state are means over any states that are degenerate with them. Those within 0.3 eV can differ, since a flatter band nearby can outweigh that state.", "The rest of the states lies in shells that aren't named, such as most elements' outer s, or in no orbital, as between the atoms. Most metals' empty p shells aren't projected on, so their neighbours' counts and shares take in part of that weight.", "The d shell of Cm is wide enough to take in part of the neighbours' states, so its weight in the filled states can be too high.", "The remaining notes are on the crystal's structure and ground state.", "Nearly all the compounds of Cm from which the hull is built are copies of like elements' compounds, so a missing competing phase is likelier than usual.", "With spin–orbit coupling a gap in r²SCAN is usually too narrow, so it needn't be nearer the real one than the gap without.", "The magnetic orders were compared without spin–orbit coupling, which is strong on Ru, and can change which is lowest.", "r²SCAN can choose the wrong magnetic order, or give one to a crystal that really has none."], "caution": "The crystal's structure or ground state is in some doubt; see the notes after the results.", "values": {"filled_shells": {"Cm 6d": {"electrons_per_atom": 1.2, "centre_eV": -3.51, "lower_mark_eV": -5.5, "upper_mark_eV": -1.1}, "Cm 5f": {"electrons_per_atom": 7.1, "centre_eV": -1.08, "lower_mark_eV": -2.5, "upper_mark_eV": -0.4}, "Ru 4d": {"electrons_per_atom": 5.6, "centre_eV": -4.19, "lower_mark_eV": -5.9, "upper_mark_eV": -0.4}, "O 2p": {"electrons_per_atom": 4.8, "centre_eV": -2.92, "lower_mark_eV": -5.3, "upper_mark_eV": -0.8}}, "shares_within_0.3_eV_of_the_valence_band_top_percent": {"O 2p": 45, "Cm 5f": 37, "Ru 4d": 14, "Cm 6d": 2, "the rest": 2}, "shares_within_0.3_eV_of_the_conduction_band_bottom_percent": {"Ru 4d": 62, "O 2p": 27, "Cm 6d": 4, "Cm 5f": 4, "the rest": 4}, "shares_of_the_highest_filled_state_percent": {"O 2p": 58, "Ru 4d": 36, "Cm 5f": 2, "Cm 6d": 2, "the rest": 2}, "shares_of_the_lowest_empty_state_percent": {"Ru 4d": 69, "O 2p": 18, "Cm 6d": 6, "Cm 5f": 2, "the rest": 4}, "other_spins_edge_below_the_valence_band_top_eV": 0.07, "other_spins_edge_above_the_conduction_band_bottom_eV": 2.38, "top_and_bottom_have_opposite_spins": true}, "structure": {"cell": {"a": 5.362, "b": 5.766, "c": 9.281, "beta": 124.59}, "sites": [["Li", "2a", 0, 0, 0], ["Cm", "4e", 0.2306, 0.0748, 0.7485], ["Ru", "2d", 0.5, 0, 0.5], ["O", "4e", 0.1519, 0.1827, 0.4514], ["O", "4e", 0.2678, 0.7105, 0.4446], ["O", "4e", 0.3574, 0.0324, 0.2549]], "relaxed_in": "r²SCAN", "starting_structure": "a guess, made by putting other elements into another crystal's structure, with its cell estimated from like compounds, by learned potentials and a fit to DFT's volumes"}, "ground_state": {"method": "r²SCAN", "program": "our DFT code", "energy_above_hull_meV_per_atom": 0, "magnetic_order": "ferrimagnetic"}, "notes_on_the_results": {"notes": ["The remaining notes are on the crystal's structure and ground state.", "Without a U, the gap in r²SCAN of a compound with moments on an open d shell can be several times too narrow."]}, "run_times": {"this_property": ["Our DFT code, r²SCAN single point with density of states (20 atoms, 100 k-points, 880-point k-mesh for the density of states, spin-polarised): 3.6 min on 16 vCPUs (Intel Xeon)."]}}